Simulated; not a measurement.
{"film": "amorphous Ga–Zn oxide (Ga:Zn = 5:1)", "defect": "one F in place of an O", "series": "F atoms in place of O in amorphous Ga–Zn oxide (Ga:Zn = 5:1), from site to site", "method": "Plane-wave PAW DFT in our DFT code, at the one k-point (¼, ¼, ¼) and at the film's own fixed lattice. r²SCAN found the structures, with the middle of a smooth cutoff at 330 eV in the searches and then at 540 eV. HSE06, DD-PBE0 and HISS are single points at those structures, at 510 eV. DD-PBE0 has 1/ε∞ = 0.309 of exact exchange, by the film's calculated ε∞, and HISS is a double range-separated hybrid. An even number of electrons was relaxed without spin, and then tested for a lower magnetic state in r²SCAN, but not in the hybrids. \"HSE06, relaxed\" is no single point, but has each structure converged again in HSE06. At each charge DFT relaxed starting structures about the site. Where a first round of those gave a form of the wanted sort, with an even number of electrons, a learned potential proposed more. The lowest form of that sort was taken, which needn't be the lowest in the cell. Where hops were searched, it then settled, step by step, into any lower minimum that it reaches with its charge kept, either over less than 0.2 eV or, if that minimum is no hop away, by a way no higher than its lowest hop. The film wasn't annealed about it. At +1 it's the ion F⁻ at the chosen O's site, or within 2.5 Å of it. At −1, r²SCAN searched for a form that traps two further electrons on metals, of which one lies within 4.2 Å of that site or of the ion. Where there is none, or the level (+1/−1) lies over the conduction edge, it's a shallow donor as far as this search shows, and any such trap is at most metastable. Its starts had the ion at or beside its site, so that form and level are for an ion that has had no time to diffuse away. Parting into a neutral vacancy and a distant ion is often lower, and is estimated apart, where both were calculated. That adds the vacancy's formation energy to that of the added ion that is its cell's lowest in r²SCAN, with no interaction or barrier. Charge 0 wasn't searched, since all three traps of one electron that we tested gave it to the band in a larger cell. A hop moves the defect by over 1.5 Å, or changes which anions are bonded to each other. It keeps its charge all the way, and in r²SCAN has a barrier back of at least 0.15 eV. Ways on which the charge leaves for a band weren't aimed at, and don't count. A move of under 2.5 Å counts only if the ion both loses a metal and gains one. Changing places with an O was hardly searched. A hop may only cross the void that it's in, and leaving that can take several times as much, so the lowest doesn't show how mobile it is. Its hops were aimed at places between the film's atoms. Most leave its own site vacant, though an O may move in. Those by way of a second vacancy, which may be far lower, weren't searched. A hop's barrier is r²SCAN's highest saddle over the start, with no zero-point energy or correction for images. Where it has several, those within 0.1 eV of that one were tested too, and some lower ones, as where its prefactor is large. Its rate adds the waiting time over any of them that lengthens the wait by a quarter or more in some method. An untested one may still be the slowest. A rate is along that one way, and counts no time in any minimum but the start. A hop's end may fall further. A single hop may be undone, so these aren't the activation energies of diffusion. Climbing-image nudged elastic bands (NEBs) ran towards the likeliest neighbouring minima. A saddle was sought at each hump, and any that converged was relaxed down both sides, until saddles, or NEBs with no hump, joined the two ends, or a few rounds had run. The lowest hops found are given, with each sort of end in turn. Rates are from harmonic transition-state theory with quantum modes and no thermal expansion, times Skodje and Truhlar's tunnelling factor for a parabolic barrier. A prefactor is one saddle's rate divided by exp(−barrier/kT), so it includes the zero-point energy, which the barrier leaves out. Every method's rate has r²SCAN's prefactor, in which any other mode within 15 cm⁻¹ of zero counts as 15. The modes are the whole cell's, at the lower cutoff. Structures and charges are r²SCAN's. A way that was still unjoined after a few rounds of NEBs was dropped, unless those put it under every joined hop, in which case more were run. In, Ga and Zn count as bonded to O, F or N within 2.65, 2.35 and 2.5 Å, and to Cl within 0.35 more. Two anions are bonded within 2.1 Å, or 2.3 with Cl. A metal's count of O leaves out an added O₂. Its bond to O is broken or made if it passes that length by 0.15 Å on both sides.", "film's_making": "The film is modelled by 8 cubic, periodic and stoichiometric cells of 174 atoms, with no surface and no hydrogen of their own. A learned potential cooled each from a melt, at 10 K/ps from 1,900 to 700 K, at no pressure. r²SCAN relaxed the cells to zero pressure, though a cube keeps a shear stress of about 1 GPa, and aged them: it put a vacancy (neutral, and +2) or a proton at each O, or a hydride beside each metal atom, relaxed, undid that and relaxed again, and kept any form that was over 0.04 eV lower with no O–O or metal–metal bond. A wider search can still find lower ones. A sputtered or ALD film isn't made so, and its structure may differ.", "known_errors": "At 14 sites of seven such defects in two compositions, r²SCAN's search was repeated with about twice the starts and paths. Two, of F and Cl in an O's place, found lower starts and hadn't ended. Of the others' 14 lowest barriers, eight stayed within 0.05 eV, and six fell, by 3 to 23%, so a lower hop is often missed. Converged again in cells four times as large, in r²SCAN at the lower cutoff, 13 barriers moved by 0.06 eV (root mean square; 4% of their mean), and one of them by about 20%. Another, which moves 26 atoms, didn't converge there. At the same structures, 94 r²SCAN barriers, none of them O₂'s, differed in VASP by 0.05 eV (root mean square; 4% of their mean), and the oxide ion's by 9%. Against the RPA at the same structures, 131 barriers of F, Cl, N₂ and the oxide ion differed by 8% in r²SCAN, 4% in HSE06, 5% in DD-PBE0 and 14% in HISS (root mean squares, over their mean of 1.3 eV). These defects' prefactors weren't tested, and nor was the harmonic approximation.", "lab_check": "We know of no measured barrier or rate that is surely this defect's, so these values are unchecked.", "cell": {"atoms": "Ga60 Zn12 O102", "side_Å": 12.77, "film's_density_g/cm³": 5.2}, "site": "cell 1, site 136 (Ga3), an O that was chosen at random, apart from its cell's others", "charges": [{"charge": "+1", "start": {"it_is": "a fluoride ion", "its_anions": [{"atom": "F", "its_metals_(and_how_many_O_each_has)": "Ga at 1.94 Å (3 O), Ga at 1.95 Å (3 O), Ga at 2.32 Å (4 O)", "Bader_charge_e": -0.78}]}, "search": "18 relaxations at neighbouring places, 19 NEBs and 10 saddles, some of which may be the same", "hops": [{"hop": "F moves to another place", "its_move_Å": 2.75, "its_metals": {"kept": "Ga", "lost": "Ga2", "gained": "Ga"}, "from_its_site_at_the_start_and_the_end_Å": [0.2, 2.6], "an_O_ends_within_1_Å_of_where_it_was": false, "saddles_on_the_way": 2, "film's_change": {"furthest_move": "F by 2.75 Å", "move_over_0.5_Å": "1 F, 8 O, 3 Zn and 4 Ga", "bonds_broken": "3 Ga–O and 2 Zn–O", "bonds_made": "4 Ga–O and 2 Zn–O"}, "saddle": {"its_unstable_mode_moves_most": "F", "its_anions": [{"atom": "F", "its_metals_(and_how_many_O_each_has)": "Ga at 1.83 Å (3 O), Ga at 2.07 Å (5 O)", "Bader_charge_e": -0.8}], "atoms_within_3.5_Å_of_the_moving_F_xyz": "F 0.00 0.00 0.00; Ga 0.58 -1.48 -0.90; Ga -0.05 1.49 1.44; Ga -0.56 1.54 -1.81; O 0.54 2.34 -0.41; O -1.88 0.75 1.38; O -1.07 -0.28 -2.32; O 2.19 -1.38 0.04; O -0.69 -2.51 -0.03; O 1.83 1.15 1.58; Ga 2.32 -0.63 1.80; Ga -3.05 0.46 -0.05; O -2.32 1.72 -1.13; O -0.12 0.54 3.20; Ga -0.38 -2.87 1.78; O 1.14 -2.13 2.43; O 1.16 -2.09 -2.48; Ga 2.42 2.43 0.30; Ga -1.75 -0.27 2.97", "imaginary_wavenumber_cm⁻¹": 107}, "end": {"it_is": "a fluoride ion", "its_anions": [{"atom": "F", "its_metals_(and_how_many_O_each_has)": "Ga at 1.94 Å (5 O), Ga at 1.95 Å (4 O)", "Bader_charge_e": -0.81}]}, "end_over_the_start_eV": {"r²SCAN": 1.51, "HSE06": 1.49, "DD-PBE0": 1.5, "HISS": 1.52, "HSE06, relaxed": 1.49}, "barrier_eV": {"r²SCAN": 2.27, "HSE06": 2.3, "DD-PBE0": 2.34, "HISS": 2.4, "HSE06, relaxed": 2.31}, "barrier's_range_across_methods": {"eV": 0.13, "percent_of_their_mean": 6}, "repeats": [{"method": "Exact exchange with RPA correlation in our DFT code, on r²SCAN's orbitals, with a screening cutoff of 200 eV and at the same k-point and structures. The program warns of so coarse a mesh, but in one InGaZnO₄ cell a 2×2×2 one moved a level and two barriers of vacancies or H by under 0.01 eV (about 1% of a barrier).", "barrier_eV": 2.33}], "zero-point_change_eV": -0.01, "rates": {"100 °C": {"prefactor_THz": 14.0, "log10_of_the_rate_per_second": {"r²SCAN": -17.5, "HSE06": -18.0, "DD-PBE0": -18.4, "HISS": -19.3, "HSE06, relaxed": -18.0}, "range_in_decades": 1.8}, "250 °C": {"prefactor_THz": 15.0, "log10_of_the_rate_per_second": {"r²SCAN": -8.7, "HSE06": -9.0, "DD-PBE0": -9.4, "HISS": -10.0, "HSE06, relaxed": -9.1}, "range_in_decades": 1.3}, "400 °C": {"prefactor_THz": 15.0, "log10_of_the_rate_per_second": {"r²SCAN": -3.8, "HSE06": -4.1, "DD-PBE0": -4.3, "HISS": -4.8, "HSE06, relaxed": -4.1}, "range_in_decades": 1.0}}, "notes": ["Much of the cell rearranges on the way, so its barrier and prefactor may depend strongly on the cell's size."]}], "barriers_of_the_other_hops_that_were_found,_in_r²SCAN_at_the_lower_cutoff_eV": [2.49, 2.54, 3.29], "notes": ["r²SCAN's search also met a minimum 1.01 eV under the start, with the defect 2.9 Å away and 2 of the atoms moved by over 0.5 Å."]}], "note_on_the_runs": "A run of rough relaxations has up to four, with the time of all and the steps of the longest.", "run_times": ["rough r²SCAN relaxations of a search, in our DFT code, 5 runs (174 atoms): 249 to 835 s each on 4 vCPUs (AMD EPYC).", "rough r²SCAN bands, with their saddles and descents, in our DFT code, 19 runs (174 atoms): 225 to 4,888 s each on 4 vCPUs (AMD EPYC, AMD EPYC 9755, Intel Xeon).", "r²SCAN saddle search and single point, in our DFT code (174 atoms): 291 s on 8 vCPUs (AMD EPYC 9755).", "single points in HSE06, DD-PBE0, HISS, with the search for lower states, in our DFT code, 2 runs (174 atoms): 41 to 42 s each on one H100.", "HSE06 saddle search and single point, in our DFT code (174 atoms): 30 s on one H100.", "r²SCAN relaxation and single point, in our DFT code (174 atoms): 297 s on 8 vCPUs (AMD EPYC 9755).", "HSE06 relaxation and single point, in our DFT code (174 atoms): 25 s on one H100.", "the whole cell's rough r²SCAN force constants, by finite differences, in our DFT code, 2 runs (174 atoms): 211 to 213 s each on one H100.", "single point with r²SCAN, then the RPA, in our DFT code, 2 runs (174 atoms): 87 to 88 s each on one H100."]}